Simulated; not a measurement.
{"property": "local vibrational modes of a defect", "host": "β-Si₃N₄", "formula": "Si3N4", "defect": "C on a site of Si paired with Mg on a site of Si", "symbol": "C_Si–Mg_Si", "charge": "0", "space_group_of_the_host": "P6_3/m", "series": ["Local modes of C on a site of Si paired with another defect, in β-Si₃N₄", "Local modes of C_Si–Mg_Si in β-Si₃N₄, by charge", "Local modes of C_Si–Mg_Si(0) across hosts"], "method": "Every value is calculated by DFT, and not measured, in the plane-wave PAW program VASP 6.6.1, and is in the meta-GGA r²SCAN unless it's under another method's name. The cell has 84 sites, on the lattice of r²SCAN in our DFT code, with one mean-value k-point, a cutoff of 500 eV and the PAW files C_GW_new, Mg, N_GW_new and Si. Each run began with a rough one in PBEsol. The form and spin that it starts from were the lowest at this charge in HSE06, in a search of many sites, shapes and spins in our DFT code, on an earlier build, in which this charge is stable for some Fermi levels. That leaves out states whose carrier spreads into the host's bands. Such a search misses a lower form in about 4% of cases. r²SCAN relaxed that start, and moved the light atom (C#1) by ±0.02 Å along three axes. The other force constants began as the perfect supercell's in r²SCAN, with guessed springs for new bonds. Those that a local mode needs were then calculated, by further moves along it, until at least 95% of it lay along calculated moves. That analysis is by our own code. To compare methods, the screened hybrid HSE06 and the GGAs PBEsol and RPBE were each set to relax the defect in that cell, and to move it there along the highest of those modes, up to three (only the highest of a degenerate set), allowing for a small change in their shape. All keep that one lattice. Each method's own would change its values. There is no dispersion term, spin–orbit coupling, temperature or zero-point expansion of the lattice.", "lab_check": "For modes of heavier atoms, r²SCAN passed a check against 45 measured lines in semiconductors, with none in an oxide. It found no mode for one. Its harmonic values of the rest were 2.0% off on average and 9% at worst, and its changes between defects in one host were 8% off, with the right sign in 269 of the 270 that were over 3%. HSE06 was about 2% off, and PBEsol and RPBE 3 to 4% too low. Over both H and heavier atoms, 45 isotope shifts were 4.6% off. Most of the measured lines were read in abstracts, reviews and tables, and no mode in a gap of the host's bands was among them.", "known_error": "In 95 defects in oxides, nitrides and other crystals with wide gaps, a cell of about twice this size changed local modes by 0.5% on average and 2.6% at most, but for one that relaxed otherwise. A 2×2×2 k-mesh changed those of about 120 defects by 0.2% on average and 3% at most. Harder PAW files at 950 eV changed 115 defects' modes by 0.5% on average and 7% at most. Moving every atom changed three defects' by at most 0.2%. A mode near a band's edge can count as local in one cell and not in another, and one can be missed if it's weakly localised, above all in a gap, or if it lies mostly on a displaced neighbour. Under 1,000 cm⁻¹ HSE06's values, which come from its forces, are now and then rough. ", "definitions": "A local mode here lies outside the perfect crystal's phonon bands (over 1% above their top, or in a gap and 2.5% clear of them), and has at least 30% of its kinetic energy on the light atoms and their neighbours. The defect's other atoms may have modes of their own, which are given apart, and only where they were calculated and lie over 2% above the bands. The point group is that of the atoms within about 3 Å of the defect, to 0.05 Å. Modes that it makes degenerate are given as one, at their mean, since the cell's shape and its k-points can split them, and can lower the point group too. Wavenumbers are harmonic unless they're called anharmonic, and are for each element's commonest isotope. Whether a mode shows in infrared absorption or Raman scattering isn't calculated. A light atom's force constants and own wavenumbers are with every other atom held, along its three principal axes, and aren't lines of a spectrum. Its quartiles are those of the wavenumbers among which its kinetic energy along that axis is shared once all atoms move. Inside the host's bands these are rough, since they rest mostly on the perfect crystal's force constants, and are no sharp lines. A small v is a vacancy.", "notes": ["The partly guessed force constants suggest a further mode above the host's bands, on the defect's other atoms. It wasn't calculated, and may be false.", "HSE06 has no value for a mode that may mix strongly with others in that method, or that it found unstable.", "PBEsol has no value for a mode that may mix strongly with others in that method, or that it found unstable."], "structure_in_r²SCAN": {"shape": "One C lies 0.77 Å from a 4-fold site of Si, with 3 N at 1.32 to 1.42 Å. One Mg lies on a 4-fold site of Si, with 4 N at 1.93 to 2.07 Å. Those two atoms are 2.92 Å apart. Of the host's other atoms, these have drawn together: N–N from 2.91 to 1.59 Å.", "point_group": "C1", "atoms_Å": {"C#1": "0.000 0.000 0.000", "N#2": "0.294 0.648 -1.108", "N#3": "-0.738 -1.193 -0.040", "N#4": "0.385 0.531 1.255", "N#5": "2.276 -1.567 -0.754", "N#6": "2.255 -1.526 -2.340", "Mg#7": "0.668 -0.293 -2.831", "Si#8": "0.399 2.342 -1.429"}, "largest_force_left_eV/Å": 0.008}, "electrons_in_r²SCAN": {"net_spin_μB": 0, "least_gap_within_one_spin_at_the_k_point_eV": 3.75, "energies_of_other_net_spins_above_it_unrelaxed_eV": {"2 μB": 3.19}}, "top_of_the_host's_phonon_bands_in_r²SCAN": "1121 cm⁻¹, from the force constants of a perfect cell of 168 sites. Those lack the long-range field of the longest longitudinal optical waves, which may lie higher, or in a gap. Without that field a gap among the optical bands can also close, and a mode in it then isn't listed.", "local_modes": [{"r²SCAN_wavenumber_cm⁻¹": 1452, "degeneracy": 1, "lies": "30% above the host's phonon bands", "motion": "It mainly stretches N#2–C#1.", "shares_of_its_kinetic_energy": {"C#1": 0.59, "N#2": 0.36}, "moves_for_a_longest_of_1": {"C#1": "-0.23 -0.55 0.80", "N#2": "0.15 0.42 -0.58", "N#3": "0.03 0.05 -0.08", "N#4": "0.01 0.09 -0.07"}, "changes_of_bonds_with_those_moves": {"C#1–N#2": 1.72, "C#1–N#3": -0.62, "C#1–N#4": -0.46}, "direction_of_C#1's_move": "37° from the c axis", "isotopes_in_r²SCAN": [{"change": "¹³C in place of ¹²C at C#1", "wavenumber_cm⁻¹": 1419, "shift_cm⁻¹": -32.8}, {"change": "¹⁵N in place of ¹⁴N at N#2", "wavenumber_cm⁻¹": 1435, "shift_cm⁻¹": -17.2}], "by_method_cm⁻¹": {"r²SCAN": 1452, "HSE06": 1480, "PBEsol": 1458, "RPBE": 1451}, "methods'_range_as_%_of_their_mean": 2.0}, {"r²SCAN_wavenumber_cm⁻¹": 1208, "degeneracy": 1, "lies": "8% above the host's phonon bands", "shares_of_its_kinetic_energy": {"C#1": 0.51, "N#3": 0.16, "N#4": 0.07, "N#2": 0.03}, "moves_for_a_longest_of_1": {"C#1": "0.42 0.73 0.55", "N#2": "-0.01 -0.06 -0.19", "N#3": "-0.29 -0.41 -0.09", "N#4": "-0.10 -0.21 -0.23"}, "changes_of_bonds_with_those_moves": {"C#1–N#2": 0.14, "C#1–N#3": 1.36, "C#1–N#4": -1.18}, "direction_of_C#1's_move": "57° from the c axis", "isotopes_in_r²SCAN": [{"change": "¹³C in place of ¹²C at C#1", "wavenumber_cm⁻¹": 1186, "shift_cm⁻¹": -22.2}, {"change": "¹⁵N in place of ¹⁴N at N#3", "wavenumber_cm⁻¹": 1202, "shift_cm⁻¹": -5.7}], "by_method_cm⁻¹": {"r²SCAN": 1208, "HSE06": 1243, "PBEsol": 1218, "RPBE": 1211}, "methods'_range_as_%_of_their_mean": 2.9}, {"r²SCAN_wavenumber_cm⁻¹": 784, "degeneracy": 1, "lies": "in the gap between the host's phonon bands, from 735 to 854 cm⁻¹", "motion": "It's mostly a motion of other atoms, with under a tenth of its kinetic energy on C#1.", "shares_of_its_kinetic_energy": {"N#5": 0.21, "N#2": 0.15, "N#6": 0.12, "N#3": 0.11, "C#1": 0.09, "Si#8": 0.05, "N#4": 0.03}, "moves_for_a_longest_of_1": {"C#1": "-0.71 0.03 0.07", "N#2": "0.34 -0.74 -0.15", "N#3": "-0.16 -0.38 0.60", "N#4": "0.22 0.19 -0.19", "N#5": "-0.33 0.26 -0.91", "N#6": "-0.09 0.05 0.75", "Mg#7": "-0.06 0.06 0.07", "Si#8": "-0.04 0.34 -0.05"}, "isotopes_in_r²SCAN": [{"change": "¹³C in place of ¹²C at C#1", "wavenumber_cm⁻¹": 782, "shift_cm⁻¹": -2.2}], "by_method_cm⁻¹": {"r²SCAN": 784, "RPBE": 783}, "methods'_range_as_%_of_their_mean": 0.1}, {"r²SCAN_wavenumber_cm⁻¹": 769, "degeneracy": 1, "lies": "in the gap between the host's phonon bands, from 735 to 854 cm⁻¹, but so near them that the longest longitudinal optical waves, which the cell lacks, may reach it", "motion": "It's mostly a motion of other atoms, with under a tenth of its kinetic energy on C#1.", "shares_of_its_kinetic_energy": {"N#5": 0.23, "N#2": 0.18, "N#6": 0.15, "N#3": 0.1, "Si#8": 0.08, "C#1": 0.03}, "moves_for_a_longest_of_1": {"C#1": "-0.32 -0.12 0.13", "N#2": "0.17 -0.83 -0.22", "N#3": "-0.23 -0.22 0.58", "N#4": "0.09 0.18 -0.05", "N#5": "0.14 -0.37 0.92", "N#6": "-0.21 -0.27 -0.75", "Mg#7": "0.00 0.02 0.09", "Si#8": "-0.05 0.42 -0.02"}, "isotopes_in_r²SCAN": [{"change": "¹³C in place of ¹²C at C#1", "wavenumber_cm⁻¹": 768, "shift_cm⁻¹": -0.8}]}], "light_atoms_in_r²SCAN": [{"atom": "C#1", "neighbours_Å": {"N#2": 1.316, "N#3": 1.403, "N#4": 1.416}, "principal_axes": [{"axis": "-0.24 -0.59 0.77", "force_constant_eV/Å²": 64.1, "own_wavenumber_cm⁻¹": 1205, "quartiles_cm⁻¹": [700, 1450, 1450]}, {"axis": "0.38 0.67 0.64", "force_constant_eV/Å²": 45.7, "own_wavenumber_cm⁻¹": 1018, "quartiles_cm⁻¹": [670, 1210, 1210]}, {"axis": "0.89 -0.45 -0.06", "force_constant_eV/Å²": 19.7, "own_wavenumber_cm⁻¹": 668, "quartiles_cm⁻¹": [530, 720, 740]}]}], "bonds_by_method_Å": {"C#1–N#2": {"r²SCAN": 1.316, "HSE06": 1.313, "PBEsol": 1.319, "RPBE": 1.32}}, "host_crystal": {"primitive_cell_Å": ["0.0000 0.0000 -2.9061", "3.8027 -6.5865 0.0000", "-7.6055 0.0000 0.0000"], "supercell_matrices": {"84 sites": [[2, 1, 0], [2, -1, -1], [-2, 0, -1]]}}, "run_times": ["r²SCAN relaxation, force constants and local modes, in VASP, in the small cell (84 atoms): 2,986 s on 16 vCPUs (Intel Xeon).", "HSE06 relaxation and displacements, in VASP, in the small cell (84 atoms): 1,598 s on 16 vCPUs (AMD EPYC).", "PBEsol relaxation and displacements, in VASP, in the small cell (84 atoms): 231 s on 16 vCPUs (AMD EPYC).", "RPBE relaxation and displacements, in VASP, in the small cell (84 atoms): 237 s on 16 vCPUs (AMD EPYC).", "r²SCAN single point at another spin, in VASP, in the small cell (84 atoms): 76 s on 16 vCPUs (AMD EPYC)."]}